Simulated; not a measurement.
{"formula": "Zr6SiAs2", "space_group": "P-62m", "property": "Bader charges", "method": {"name": "r²SCAN, with Bader's analysis of the density", "program": "our DFT code", "known_error": "In our tests on over 100 crystals, our DFT code's and VASP's mean charges of an element differed by 0.01 e in the median, and by about 0.3 e at most, in perchlorates, where our DFT code's match a calculation with all the electrons."}, "notes": ["A Bader charge is not an oxidation state: in a salt it's usually smaller, and in an alloy it also counts how the atoms share the space.", "Our own script averages the atoms' charges, and gives any maximum of the density on a bond between two like atoms of a non-metal or metalloid to those atoms.", "Electrons between the atoms, as in an electride, count as an atom's unless the density has a maximum there."], "values": {"mean_charges_e": {"Zr": 1.0, "Si": -2.18, "As": -1.9}, "mean_basin_volumes_Å3": {"Zr": 17.3, "Si": 23.3, "As": 25.8}}, "structure": {"cell": {"a": 7.3, "c": 3.871}, "sites": [["Zr", "3f", 0.406, 0, 0], ["Zr", "3g", 0.7494, 0, 0.5], ["Si", "1a", 0, 0, 0], ["As", "2d", "1/3", "2/3", 0.5]], "relaxed_in": "r²SCAN", "starting_structure": "a guess, made by putting other elements into another crystal's structure, and relaxing or resizing it with learned potentials"}, "ground_state": {"method": "r²SCAN", "program": "our DFT code", "energy_above_hull_meV_per_atom": 0, "magnetic_order": "none"}, "run_times": {"this_property": ["Our DFT code, r²SCAN single point with Bader charges (9 atoms, 637 k-points): 42 s on 4 vCPUs (AMD EPYC)."]}}